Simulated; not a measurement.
{"property": "cleavage with guests", "host": "Ru", "host_structure": "hcp", "plane": "(1 0 -1 0)", "guest": "H between sites", "coverage": "8.68 per nm², which is 1 in 1 of the plane's own cells", "series": ["The cleavage of hcp Ru on (1 0 -1 0), with guests between sites, 1 in 1 cell", "The cleavage of hcp Ru on (1 0 -1 0), with H between sites"], "definition": "The guests lie in an ordered sheet at the cut. The work of separation is the energy to part the crystal at a cut, per unit area, and so is the sum of the two new faces' energies. The rigid one moves the two sides apart with no atom relaxed, and the traction is its slope with the opening. The relaxed work's change for each guest is the guest's energy on the new face less that in the crystal, which is the segregation energy in Rice and Wang's theory of embrittlement. A negative one weakens the crystal. The number of guests is fixed, as in a fast fracture, and every cell is neutral. The relaxed work takes them from their lowest form in the crystal to their lowest on a face, and the rigid one parts the crystal as it has relaxed around them. The rigid values are those of one cut. The cut one layer further along, or one that leaves the guests on the other half, can be weaker. Other defects of the same atoms in the crystal, such as a guest on a host atom's site, with that atom pushed out, weren't searched, and may be lower. The z axis is the plane's normal, so a slab's upper face is (1 0 -1 0).", "method": "r²SCAN in VASP 6.6.1 (a patched build), on 10 sites that are 11.7 Å thick, in a cell of 2.70 × 4.26 Å, with about 12.5 Å of vacuum once they're apart. The learned potential PET-MAD ranked the plane's cuts, of which r²SCAN's lowest was taken, and searched the clean faces for a reconstruction in this cell. It then relaxed the guest from a grid over the faces and from just under them, and from the crystal's empty spheres near the cut, in 134 relaxations. r²SCAN relaxed the lowest forms, and every value and structure here is DFT's. In the crystal the plane's lattice and the cell's lean were held, and its height relaxed on the coarser mesh, so the traction at no opening isn't quite zero. The guest was given no moment of its own in its relaxations. In the guest's relaxations, the host's own atoms were given moments only on a face whose clean form has some. Proposed forms in which a layer peels off, or a whole dense plane of a clean face slides onto other sites, were left out, since in a metastable crystal they begin another phase. The slab's middle, with 2 of its atoms, was held as in the crystal. The rest was relaxed on 64 k-points, and the energy is on 162 k-points, with Methfessel–Paxton smearing of 0.16 eV and, where its faces differ, a dipole correction. A relaxation had that only if the slab has a gap and its two vacuum levels differ by over 1 eV. The closed cell has the same points in the plane, and its cut was opened by lengthening its third vector, with fewer points along that as it opens, which can move the curve's tail by up to 3% of the work. All values are from plane waves to 600 eV and the PAW datasets Ru_sv_GW and H_GW. Stresses were corrected for the basis's Pulay stress. Moments, parallel on each face, were tried on any d elements among the atoms that lose bonds. A magnetic state is given if it's over 4 meV lower, so where moments are just setting in, a traction can be too high by a few per cent of the peak. PBEsol, RPBE and r²SCAN+rVV10 repeated the key energies, and the traction at r²SCAN's peak, as single points on its structures, strained to their own lattices, but for r²SCAN+rVV10, which is on r²SCAN's. The other functionals had the starting moments of r²SCAN's magnetic states, and tried no others. Bader's charges are from critic2. Neighbours are listed out to 3.22 Å, or to 1.22 times the nearest one's distance if that is more, and gaps are those on the k-mesh. There is no spin–orbit coupling, zero-point motion or temperature.", "known_errors": "On the cases calculated so far, the main method passed its check against published measurements, most of them taken from abstracts or at second hand: against hydrogen's measured heats of adsorption on metals, less those of solution, the sign was right in 16 of 16. The size was off by 27% (0.19 eV) at the median of 16, and typically 1.3 times the measured one, and the order was right in 96% of the pairs whose measurements differ by over 30%. In a few tests, a finer k-mesh, a thicker slab or single points in a second code, our DFT code, moved a guest's change in the relaxed work by about 0.01 eV, or under 1% of its cell's work. A harder search of 9 random cases moved none by over 0.01 eV. Those forms are included, but a face, or a guest on a site, may have a lower one too. The changes in the rigid work and the traction depend far more on the guest's form, and on how it lies to the cut: with N in AlN, two equally low forms give the first as 0.0 and −1.0 eV. ", "doubts": ["Some of these results are doubtful; see the notes after them."], "change_in_the_relaxed_work_eV_per_guest": {"r2SCAN": -0.93, "PBEsol": -0.85, "RPBE": -0.85, "r2SCAN+rVV10": -0.92}, "agreement_on_that_change": "The methods agree on the sign. They span 0.08 eV, or 9% of their mean size.", "change_in_the_relaxed_work_percent": {"r2SCAN": -20.5, "PBEsol": -17.5, "RPBE": -21.3, "r2SCAN+rVV10": -18.0}, "change_in_the_rigid_work_eV_per_guest": {"r2SCAN": -0.9, "PBEsol": -0.86, "RPBE": -0.83, "r2SCAN+rVV10": -0.9}, "change_in_the_peak_traction_percent": {"r2SCAN": -13.1, "PBEsol": -11.3, "RPBE": -11.7, "r2SCAN+rVV10": -12.6}, "agreement_on_the_traction's_change": "The methods agree on the sign. They span 1.8 percentage points, or 15% of their mean size.", "relaxed_work_of_separation_J_per_m2": {"with_guests": {"r2SCAN": 5.03, "PBEsol": 5.61, "RPBE": 4.28, "r2SCAN+rVV10": 5.85}, "clean": {"r2SCAN": 6.33, "PBEsol": 6.8, "RPBE": 5.44, "r2SCAN+rVV10": 7.14}}, "peak_traction_GPa": {"with_guests": {"r2SCAN": 38.5, "PBEsol": 41.8, "RPBE": 34.5, "r2SCAN+rVV10": 40.9}, "clean": {"r2SCAN": 44.3, "PBEsol": 47.2, "RPBE": 39.1, "r2SCAN+rVV10": 46.7}}, "cut": {"bonds_broken_in_the_cell": "2 Ru–Ru of 2.64 Å, 4 Ru–Ru of 2.70 Å", "outermost_atoms": "1 Ru on both faces", "gap_between_its_atomic_planes_ang": 1.56}, "perfect_crystal_r2SCAN": {"space_group": "P6_3/mmc (194)", "conventional_cell_to_which_the_indices_refer": {"a_ang": 2.704, "c_ang": 4.26, "gamma": 120.0}, "atoms": [{"element": "Ru", "neighbours_ang": "6 Ru at 2.641, 6 Ru at 2.704", "bader_charge_e": 0.0}]}, "guest_in_the_crystal_r2SCAN": {"distance_from_the_cut's_middle_ang": 0.0, "neighbours_ang": "4 Ru at 1.929, 2 Ru at 1.958, 2 H at 2.704", "bader_charge_e": -0.22, "expansion_along_the_normal_ang": 0.1, "starts_on_the_coarser_mesh": [{"start": "one of the search's", "ended": "as the one given"}, {"start": "one of the search's", "energy_eV": 0.49, "distance_from_the_cut's_middle_ang": 0.77, "neighbours_ang": "2 Ru at 1.722, 2 Ru at 1.768, 1 Ru at 2.538, 2 H at 2.704, 2 Ru at 3.153, 4 Ru at 3.206"}, {"start": "a shake of the best", "energy_eV": 0.0}], "structure": {"cell_ang": [[2.704, 0.0, 0.0], [0.0, 4.26, 0.0], [-1.352, 0.0, 11.807]], "atoms_ang": ["Ru -0.018 -1.092 0.780", "Ru 1.334 -3.181 1.580", "Ru 1.334 -1.062 3.120", "Ru 2.686 -3.194 3.891", "Ru 2.686 -1.064 5.460", "Ru 4.038 -3.192 6.236", "Ru 4.038 -1.062 7.805", "Ru 5.390 -3.194 8.577", "Ru 5.390 -1.074 10.116", "Ru 6.742 -3.164 10.917", "H 1.334 4.263 -0.055"]}}, "guest_on_a_face_r2SCAN": {"face": "upper", "height_over_the_host's_outermost_atom_ang": 1.19, "neighbours_ang": "2 Ru at 1.800, 2 H at 2.704, 1 Ru at 2.866, 1 Ru at 2.907", "bader_charge_e": -0.23, "moment_muB": 0.0, "work_function_eV": {"upper_face": 5.57, "lower_face": 4.78}, "moment_muB_per_cell": 1.07, "starts_on_the_coarser_mesh": [{"start": "one of the search's", "ended": "as the one given"}, {"start": "one of the search's", "energy_eV": 0.0}, {"start": "one of the search's", "energy_eV": 0.15, "face": "upper", "height_over_the_host's_outermost_atom_ang": 0.66, "neighbours_ang": "1 Ru at 1.810, 2 Ru at 1.930, 1 Ru at 2.655, 2 H at 2.704", "moment_muB": 0.0}, {"start": "a shake of the best", "energy_eV": 0.0}], "structure": {"cell_ang": [[2.704, 0.0, 0.0], [0.0, 4.26, 0.0], [0.0, 0.0, 22.6]], "atoms_ang": ["Ru 0.000 -1.064 6.355", "Ru 1.352 -3.195 7.044", "Ru 1.352 -1.065 8.583", "Ru 2.705 -3.195 9.347", "Ru 2.705 -1.065 10.934", "Ru 4.057 -3.195 11.714", "Ru 4.057 -1.065 13.301", "Ru 5.409 -3.197 14.040", "Ru 5.409 -1.067 15.588", "Ru 6.761 -3.196 16.348", "H 0.000 1.092 17.536"]}}, "clean_slab_r2SCAN": {"work_function_eV": 4.78, "moment_muB_per_cell": 1.06, "largest_move_from_the_crystal's_sites_ang": 0.11}, "rigid_opening_with_guests_r2SCAN": {"columns": ["opening_ang", "energy_J_per_m2", "traction_GPa", "largest_moment_muB"], "rows": ["0 | 0.0 | -0.08 | –", "0.25 | 0.432 | 29.9 | –", "0.45 | 1.121 | 37.7 | –", "0.55 | 1.502 | 38.5 | –", "0.65 | 1.883 | 37.9 | –", "0.9 | 2.77 | 32.5 | –", "1.4 | 4.019 | 18.1 | –", "2.2 | 4.861 | 5.52 | 0.42", "apart | 5.254 | – | 0.47"]}, "rigid_opening_clean_r2SCAN": {"columns": ["opening_ang", "energy_J_per_m2", "traction_GPa", "largest_moment_muB"], "rows": ["0 | 0.0 | 0.42 | –", "0.25 | 0.487 | 33.6 | –", "0.45 | 1.268 | 43.0 | –", "0.57 | 1.793 | 44.3 | –", "0.65 | 2.146 | 43.8 | –", "0.9 | 3.181 | 38.6 | –", "1.4 | 4.742 | 24.1 | –", "2.2 | 5.92 | 8.24 | 0.42", "apart | 6.5 | – | 0.5"]}, "notes_on_the_results": {"doubts": ["From either of two starts, a single point for PBEsol's value kept under half the moments of the state that it repeats, so it may be another magnetic state's.", "From either of two starts, a single point for RPBE's value kept under half the moments of the state that it repeats, so it may be another magnetic state's.", "r²SCAN gave the host's atoms at the faces moments of up to 0.5 μB, though the crystal isn't a magnet. It tends to overstate metals' magnetism."]}, "run_times": ["r²SCAN relaxation of the crystal, in VASP (2 atoms): 491 s on 16 vCPUs (AMD EPYC).", "a search of cuts and their faces on the learned potential PET-MAD (10 atoms): 116 s on 16 vCPUs (Intel Xeon).", "r²SCAN relaxation of a slab, in VASP, 7 runs (10 to 11 atoms): 380 to 4,783 s each on 16 vCPUs (AMD EPYC, Intel Xeon).", "r²SCAN relaxation of a slab, from a shake, in VASP, 2 runs (10 to 11 atoms): 1,642 to 2,318 s each on 16 vCPUs (AMD EPYC, Intel Xeon).", "a search of faces in a wider cell on the learned potential PET-MAD (10 atoms): 75 s on 16 vCPUs (Intel Xeon).", "a search of a guest's sites on the learned potential PET-MAD (10 atoms): 32 s on 16 vCPUs (AMD EPYC).", "r²SCAN single point of the closed cell, in VASP, 3 runs (10 to 11 atoms): 121 to 803 s each on 16 vCPUs (AMD EPYC, Intel Xeon).", "r²SCAN single point of a slab, in VASP, 4 runs (10 to 11 atoms): 1,310 to 1,609 s each on 16 vCPUs (AMD EPYC).", "r²SCAN single point of a partly opened cut, in VASP, 14 runs (10 to 11 atoms): 356 to 3,298 s each on 16 vCPUs (AMD EPYC, Intel Xeon).", "PBEsol relaxation of the crystal, in VASP (2 atoms): 73 s on 16 vCPUs (AMD EPYC).", "PBEsol single point of the closed cell, in VASP, 2 runs (10 to 11 atoms): 227 to 382 s each on 16 vCPUs (AMD EPYC).", "PBEsol single point of a slab, in VASP, 8 runs (10 to 11 atoms): 488 to 809 s each on 16 vCPUs (AMD EPYC, Intel Xeon).", "PBEsol single point of a partly opened cut, in VASP, 2 runs (10 to 11 atoms): 264 to 473 s each on 16 vCPUs (AMD EPYC, Intel Xeon).", "RPBE relaxation of the crystal, in VASP (2 atoms): 80 s on 16 vCPUs (AMD EPYC).", "RPBE single point of the closed cell, in VASP, 2 runs (10 to 11 atoms): 353 to 488 s each on 16 vCPUs (AMD EPYC).", "RPBE single point of a slab, in VASP, 8 runs (10 to 11 atoms): 532 to 1,127 s each on 16 vCPUs (AMD EPYC, Intel Xeon).", "RPBE single point of a partly opened cut, in VASP, 2 runs (10 to 11 atoms): 287 to 591 s each on 16 vCPUs (AMD EPYC, Intel Xeon).", "r²SCAN+rVV10 single point of the closed cell, in VASP, 2 runs (10 to 11 atoms): 444 to 740 s each on 16 vCPUs (AMD EPYC).", "r²SCAN+rVV10 single point of a slab, in VASP, 4 runs (10 to 11 atoms): 745 to 1,519 s each on 16 vCPUs (AMD EPYC).", "r²SCAN+rVV10 single point of a partly opened cut, in VASP, 2 runs (10 to 11 atoms): 650 to 1,431 s each on 16 vCPUs (AMD EPYC, Intel Xeon).", "a search of a guest's sites under the faces on the learned potential PET-MAD (10 atoms): 29 s on 16 vCPUs (AMD EPYC).", "a search of a guest's sites in the crystal on the learned potential PET-MAD (10 atoms): 47 s on 16 vCPUs (AMD EPYC).", "r²SCAN relaxation of the crystal with its guest, in VASP, 2 runs (11 atoms): 329 to 512 s each on 16 vCPUs (AMD EPYC).", "r²SCAN relaxation of the crystal with its guest, from a shake, in VASP (11 atoms): 1,859 s on 16 vCPUs (AMD EPYC)."]}